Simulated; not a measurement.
{"material": "YRh5", "structure_type": "space group P6/mmm", "space_group": "P6/mmm (191)", "method": "Plane-wave PAW DFT, on a perfect, fully ordered crystal. r²SCAN, PBEsol and RPBE each relaxed it at 0 K within its space group, and searched its primitive cell for a lower electronic or magnetic state. Each keeps its own lattice. The main method is r²SCAN, whose lattice and moments any further method takes, with no such search. Spin–orbit coupling is left out unless it's named. The values are thermal means at 295 K over the interpolated bands' Fermi surface, of both spins. ρλ is the resistivity times the mean free path if every state has the same path, and at equal specularity and reflection a lower one usually means that walls and grain boundaries cost less. Its mean is that of the mean conductivity. The ballistic conductance is per area of the named plane. Sheets are counted in the double-zone scheme where the space group sticks bands together. A separate HSE06 run did search for a lower state, and the doubts give its result. These values have no lab check of their own.", "conventional_cell_by_method": {"r²SCAN": {"a_A": 5.1831, "c_A": 4.2907}, "PBEsol": {"a_A": 5.152, "c_A": 4.2666}, "RPBE": {"a_A": 5.258, "c_A": 4.3511}}, "primitive_cell_in_r²SCAN": {"vectors_A": [[5.1831, 0.0, 0.0], [-2.5916, 4.4887, 0.0], [0.0, 0.0, 4.2907]], "fractional_sites": [["Y", 0.0, 0.0, 0.0], ["Rh", 0.3333, 0.6667, 0.0], ["Rh", 0.6667, 0.3333, 0.0], ["Rh", 0.5, 0.0, 0.5], ["Rh", 0.0, 0.5, 0.5], ["Rh", 0.5, 0.5, 0.5]]}, "doubts": ["Some of these results are doubtful; see the notes after them."], "by_method": {"r²SCAN": {"rho_lambda_1e-16_ohm_m2": {"along a": 8.62, "along c": 5.46, "mean": 7.23}, "ballistic_conductance_1e15_S_m2": {"(0001)": 1.16, "(10-10)": 0.869, "(11-20)": 0.906, "(10-11)": 1.12, "mean over all planes": 1.04}, "area_of_both_spins_per_A2": 42.3, "mean_speed_1e5_m_s": 4.41, "states_per_eV_and_atom": 1.17}, "PBEsol": {"rho_lambda_1e-16_ohm_m2": {"along a": 8.33, "along c": 5.51, "mean": 7.12}, "ballistic_conductance_1e15_S_m2": {"(0001)": 1.16, "(10-10)": 0.897, "(11-20)": 0.934, "(10-11)": 1.13, "mean over all planes": 1.05}, "area_of_both_spins_per_A2": 42.9, "mean_speed_1e5_m_s": 4.2, "states_per_eV_and_atom": 1.21}, "RPBE": {"rho_lambda_1e-16_ohm_m2": {"along a": 8.75, "along c": 5.69, "mean": 7.42}, "ballistic_conductance_1e15_S_m2": {"(0001)": 1.12, "(10-10)": 0.855, "(11-20)": 0.889, "(10-11)": 1.09, "mean over all planes": 1.01}, "area_of_both_spins_per_A2": 41.2, "mean_speed_1e5_m_s": 3.94, "states_per_eV_and_atom": 1.33}, "r²SCAN with spin–orbit coupling": {"rho_lambda_1e-16_ohm_m2": {"along a": 9.36, "along c": 6.13, "mean": 7.96}, "ballistic_conductance_1e15_S_m2": {"(0001)": 1.03, "(10-10)": 0.799, "(11-20)": 0.831, "(10-11)": 1.01, "mean over all planes": 0.942}, "area_of_both_spins_per_A2": 38.4, "mean_speed_1e5_m_s": 4.06, "states_per_eV_and_atom": 1.16}, "LAK": {"rho_lambda_1e-16_ohm_m2": {"along a": 8.74, "along c": 5.46, "mean": 7.29}, "ballistic_conductance_1e15_S_m2": {"(0001)": 1.15, "(10-10)": 0.858, "(11-20)": 0.895, "(10-11)": 1.11, "mean over all planes": 1.03}, "area_of_both_spins_per_A2": 42.0, "mean_speed_1e5_m_s": 4.56, "states_per_eV_and_atom": 1.14}, "TASK": {"rho_lambda_1e-16_ohm_m2": {"along a": 8.78, "along c": 5.54, "mean": 7.35}, "ballistic_conductance_1e15_S_m2": {"(0001)": 1.13, "(10-10)": 0.853, "(11-20)": 0.887, "(10-11)": 1.1, "mean over all planes": 1.02}, "area_of_both_spins_per_A2": 41.6, "mean_speed_1e5_m_s": 4.65, "states_per_eV_and_atom": 1.1}, "HSE06": {"rho_lambda_1e-16_ohm_m2": {"along a": 9.14, "along c": 5.1, "mean": 7.23}, "ballistic_conductance_1e15_S_m2": {"(0001)": 1.19, "(10-10)": 0.823, "(11-20)": 0.864, "(10-11)": 1.14, "mean over all planes": 1.04}, "area_of_both_spins_per_A2": 42.3, "mean_speed_1e5_m_s": 6.15, "states_per_eV_and_atom": 0.816}}, "mean_rho_lambda": {"range_across_methods_as_percent_of_their_mean": 11.0, "over_copper's_in_the_same_functional": {"r²SCAN": 1.1, "PBEsol": 1.09, "RPBE": 1.07, "r²SCAN with spin–orbit coupling": 1.21, "LAK": 1.11, "TASK": 1.12, "HSE06": 1.1}}, "sheets_in_r²SCAN_at_0_K_with_at_least_1_percent_of_the_area": [{"copies": 1, "form": "open", "percent_of_the_area": 43.0, "mean_speed_1e5_m_s": 4.27}, {"copies": 1, "form": "open", "percent_of_the_area": 24.0, "mean_speed_1e5_m_s": 4.65}, {"copies": 1, "form": "open", "percent_of_the_area": 16.0, "mean_speed_1e5_m_s": 4.92}, {"copies": 1, "form": "closed, around holes", "percent_of_the_area": 7.3, "mean_speed_1e5_m_s": 3.23}, {"copies": 2, "form": "closed, around holes", "percent_of_the_area": 4.7, "mean_speed_1e5_m_s": 3.31}, {"copies": 1, "form": "closed, around holes", "percent_of_the_area": 1.4, "mean_speed_1e5_m_s": 3.43}, {"copies": 2, "form": "closed, around electrons", "percent_of_the_area": 2.2, "mean_speed_1e5_m_s": 6.01}, {"copies": 2, "form": "closed, around electrons", "percent_of_the_area": 1.3, "mean_speed_1e5_m_s": 3.05}], "percent_of_the_projected_states_within_0.1_eV_of_the_Fermi_level_in_r²SCAN": {"Y d": 5, "Rh s": 5, "Rh p": 2, "Rh d": 88}, "notes_on_the_results": {"doubts": ["In r²SCAN, PBEsol, RPBE and r²SCAN with spin–orbit coupling the program warned that its phonons hadn't converged with their meshes.", "Its lattice has imaginary harmonic phonons at 295 K in r²SCAN, PBEsol, RPBE and r²SCAN with spin–orbit coupling, of up to 9.3i meV. Whether the real crystal keeps this structure wasn't calculated.", "In HSE06 the program warned of a possible lower state, with a gap or unpaired spins, though true metals can get that warning too. A search of the primitive cell found none."]}, "run_times": ["r²SCAN relaxation of the crystal, with a search for lower electronic states, in the DFT code (6 atoms): 39 s on 32 vCPUs (AMD EPYC).", "PBEsol relaxation of the crystal, with a search for lower electronic states, in the DFT code (6 atoms): 51 s on 32 vCPUs (AMD EPYC 9755).", "RPBE relaxation of the crystal, with a search for lower electronic states, in the DFT code (6 atoms): 49 s on 32 vCPUs (Intel Xeon).", "r²SCAN Fermi surface, in the DFT code (6 atoms): 21 s on 16 vCPUs (Intel Xeon 6975P-C).", "PBEsol Fermi surface, in the DFT code (6 atoms): 9 s on 16 vCPUs (AMD EPYC).", "RPBE Fermi surface, in the DFT code (6 atoms): 8 s on 16 vCPUs (AMD EPYC).", "r²SCAN with spin–orbit coupling Fermi surface, in the DFT code (6 atoms): 29 s on 16 vCPUs (AMD EPYC).", "LAK Fermi surface, in the DFT code (6 atoms): 19 s on 16 vCPUs (Intel Xeon).", "TASK Fermi surface, in the DFT code (6 atoms): 18 s on 16 vCPUs (AMD EPYC).", "HSE06 Fermi surface, in the DFT code (6 atoms): 26 s on 16 vCPUs (AMD EPYC).", "HSE06 Fermi surface after a search for lower electronic states, in the DFT code (6 atoms): 126 s on 16 vCPUs (AMD EPYC)."]}